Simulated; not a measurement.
{"what": "One Ar atom of 50 eV hits Mo(110), with half a layer of O in threefold hollows (2×1), at 55° from the normal, as an ion from a plasma would", "aimed_at": "point 2 of an evenly scattered sequence, travelling at 36° from the x axis", "series": "Other records change one of the energy, the projectile, the angle, the aim and the surface.", "method": "Born–Oppenheimer dynamics on r²SCAN forces from plane-wave PAW DFT in VASP, at a cutoff of 400 eV, with the PAW files Mo_sv_GW, O_GW_new and Ar_GW, the Γ point, Gaussian smearing of 0.2 eV and no dipole correction. Our script moved the atoms by velocity Verlet, with a varying time step. The slab was relaxed in r²SCAN, to forces of 0.03 eV/Å, and starts at rest, with no thermal or zero-point motion. The Ar arrives as a neutral atom with 50 eV far from the surface, and stands for an ion that has been neutralised on its way in. The atoms at the slab's back are on weak springs, with friction and a mass of at least 16 daltons, so that they take up the shock as a deep solid would. Atoms over 5.4 Å to the side of the first contact have a weaker friction, which takes up what would have spread sideways, unless the projectile has touched them or they're off their sites. Spin-polarised states are tried as atoms come loose, but only for H and for those with two or more unpaired electrons when free, and not always for fast ones, which can be taken out from 1 Å beyond a bond's length. If a trial's state is lower, and the atom or group that gains the moment is loose, that gets the difference back as motion, having been pulled back by too high a state. Otherwise the difference is lost. Whatever comes clear of the slab is taken out of the cell, and its energy is corrected for the rest of its way by calculating it and the slab apart. The run ends 60 fs after the last atom had 1 eV or was on its way out, or at a limit of time or steps. It goes on for up to 510 fs after the hardest collision while a halogen, or a projectile heavier than He, is driven in and most of the energy is potential, since it may then rebound. If a bond has changed, an atom other than H is over 2 Å from its place, or the slab has gained or lost an atom, it's then relaxed with its back held, which is a sudden quench.", "surface": "The slab was cut from the bulk crystal, with 4 atomic layers. The lowest 2 are held at the bulk's places. The pattern of O is borrowed from W(110). For this impact it was repeated sideways, to 1.62 times the area and thickened by 2.2 Å of its crystal. The cell is Mo₁₃₀O₁₃, over 182 Å², and 10.0 Å thick. Here only 26 atoms count as its back, and the rest are free.", "known_errors": "This is one trajectory, and no yield or mean. The first collision changes smoothly with the aim and the energy, but what leaves and what damage stays can change wholly with a shift of a few tenths of an Å, as a real surface's vibrations would bring. The surface is undamaged, where one under a plasma is soon disordered. The electrons stay in their ground state, so an ion's neutralisation energy and any heating of the electrons are left out. Along the part of its path that lies no more than 1 Å outside the slab, Lindhard and Scharff's formula puts the projectile's loss to them at 4.6 eV (9% of its energy), which is only a rough guide for so slow an atom. The usual cells' sizes and frictions were tested with the learned potential NEP89 and a ZBL repulsion, on 780 impacts of Ar at 25 to 75 eV on 13 surfaces, against cells of about 800 to 1,500 atoms, which for the amorphous ones were wider but no deeper. The projectile's fate was the same in 97%, and the energy that it kept differed by a mean 0.4% of the impact's. Where either cell lost an atom off its top, both lost as many in about 70%. The counts of broken bonds differed by 28% of their mean. This sort of impact hasn't been checked against measurements.", "depths": "Depths count down from the host's top, which is the highest atom of its own elements in the slab at rest, outside any loose molecule, and are negative above that. Bonds are judged by distance.", "first_atoms_near_the_line_of_flight_in_r²SCAN": [{"atom": "O", "depth_Å": -1.12, "off_the_line_by_Å": 1.28, "bonded_to": "3 Mo", "its_shortest_bond_Å": 2.03, "Bader_charge_e": -1.08}, {"atom": "Mo", "depth_Å": 0.0, "off_the_line_by_Å": 1.56, "bonded_to": "10 Mo and 2 O", "its_shortest_bond_Å": 2.04, "Bader_charge_e": 0.61}, {"atom": "Mo", "depth_Å": 0.08, "off_the_line_by_Å": 0.72, "bonded_to": "10 Mo and 1 O", "its_shortest_bond_Å": 2.03, "Bader_charge_e": 0.36}, {"atom": "Mo", "depth_Å": 0.08, "off_the_line_by_Å": 1.93, "bonded_to": "10 Mo and 1 O", "its_shortest_bond_Å": 2.03, "Bader_charge_e": 0.36}], "outcome_in_r²SCAN": "The Ar is reflected, and keeps 24.72 eV (49.4% of its energy). Nothing else leaves within 374 fs. Once relaxed, atoms of the slab that have moved by over 1 Å: 3 O (the deepest began 1.1 Å above the host's top). The furthest move is 5.27 Å. Bonds between its remaining atoms that are broken: 7 Mo–O. New ones: 5 Mo–O (1.71 to 2.06 Å).", "the_trajectory_in_r²SCAN": {"fs": 374, "steps": 206, "the_projectile's_greatest_depth_Å": -1.69, "its_closest_approaches_Å": {"Mo": 2.0, "O": 1.63}, "what_came_clear": [{"what": "Ar", "through": "the top", "clear_after_fs": 104, "kinetic_energy_far_away_eV": 24.72, "degrees_from_the_normal": 54, "turned_by_degrees": 72, "cost_of_the_rest_of_its_way_when_taken_out_eV": 0.02}], "greatest_kinetic_energy_of_one_of_the_slab's_atoms_eV": {"Mo": {"in_the_trajectory": 2.33, "from_a_head-on_collision_of_two_free_atoms": 41.51}, "O": {"in_the_trajectory": 4.82, "from_a_head-on_collision_of_two_free_atoms": 40.84}}, "where_the_energy_is_at_the_end_eV": {"the_motion_of_all_that_left": 24.72, "the_motion_of_all_that_stayed": 5.68, "potential_energy": 8.98, "taken_up_by_friction": 10.58, "lost_by_the_total's_error": 0.03}, "some_steps": {"columns": ["fs", "the projectile's depth, Å", "its kinetic energy, eV", "its nearest atom, Å", "the slab's kinetic energy, eV", "the potential energy, eV"], "rows": [[0.8, -4.12, 50.03, "O 3.67", 0.0, -0.03], [5.0, -3.74, 49.98, "O 3.07", 0.0, -0.01], [9.2, -3.37, 49.67, "O 2.50", 0.0, 0.3], [13.4, -3.0, 47.8, "O 1.99", 0.08, 2.08], [17.7, -2.66, 43.06, "O 1.67", 0.97, 5.95], [22.1, -2.38, 39.39, "O 1.70", 3.56, 7.03], [26.8, -2.17, 39.55, "O 2.11", 4.66, 5.74], [31.5, -1.99, 39.34, "Mo 2.18", 3.48, 7.16], [50.7, -1.7, 30.5, "O 1.68", 7.63, 11.85], [61.7, -1.96, 22.01, "O 1.76", 11.43, 16.52], [80.2, -3.0, 24.41, "O 2.67", 12.2, 12.31], [104.0, -4.54, 24.74, "O 3.93", 9.52, 13.91], [145.4, null, null, null, 9.58, 11.82], [350.6, null, null, null, 6.76, 8.43]]}}, "the_hardest_collision": {"about": "The step with the greatest force on the projectile, before anything had left. Its potential energy counts from the slab at rest and the projectile far away, and is a single point in each method on r²SCAN's structures. ", "fs": 50.7, "depth_Å": -1.7, "nearest_atom": "O", "distance_Å": 1.68, "r²SCAN_force_eV_per_Å": 19.2, "the_projectile's_kinetic_energy_eV": 30.5, "potential_energy_eV": {"r²SCAN": 11.85, "r²SCAN+rVV10": 11.61, "PBEsol": 10.83, "RPBE": 12.79}, "the_methods'_spread": "1.96 eV, which is 4% of the impact's energy"}, "afterwards": {"about": "The slab was relaxed in r²SCAN to forces of 0.06 eV/Å, which can leave a few tenths of an eV of strain. The lasting energy is that of this slab, and of each atom or group that was taken out, relaxed and at rest, over the untouched slab's and the free projectile's. The other methods' are single points on r²SCAN's structures. One k-point couples the damage to its periodic images, so each method's value includes +0.22 eV, by which a shifted 2×2 mesh changes r²SCAN's on the same structures. Each atom's places are those of its periodic image that began nearest the first contact, which needn't be the one that was pushed.", "lasting_energy_eV (negative is downhill)": {"r²SCAN": 2.31, "r²SCAN+rVV10": 2.35, "PBEsol": 2.2, "RPBE": 1.9}, "methods_on_its_sign": "they agree", "starting_places_with_no_like_atom_within_1_Å": "3 O", "the_furthest_moves_of_over_1_Å": ["O from 5.23 2.75 1.12 to 6.26 7.92 1.13", "O from 4.32 5.32 1.12 to 3.83 2.29 1.94", "O from -5.66 2.75 1.12 to -3.85 3.52 1.16"]}, "starting_structure": {"about": "36 atoms at and beneath the first contact, relaxed in r²SCAN. All places are in Cartesian Å, with x and y from the aim, and z from the host's top. The line of flight crosses x = y = 0 at z = 3.11.", "cell": [[-9.076, 10.268, 0.0], [-6.353, -12.835, 0.0], [0.0, 0.0, 24.0]], "atoms": ["O 0.69 0.19 1.12", "O -0.22 2.75 1.12", "O 1.60 -2.38 1.12", "O -3.84 -2.38 1.12", "O -4.76 0.18 1.12", "Mo 1.22 1.81 0.00", "Mo 2.13 -0.76 0.00", "Mo -3.31 -0.76 0.00", "Mo -2.41 -3.33 0.00", "Mo 0.32 4.37 0.00", "Mo 3.04 -3.33 0.00", "Mo -4.22 1.81 0.00", "Mo -0.72 -0.65 -0.08", "Mo -1.63 1.91 -0.08", "Mo 0.18 -3.22 -0.08", "Mo 3.81 1.91 -0.08", "Mo 4.72 -0.66 -0.08", "Mo -2.54 4.48 -0.08", "Mo 2.91 4.48 -0.08", "Mo 0.28 0.56 -2.22", "Mo 1.19 -2.00 -2.22", "Mo -0.63 3.13 -2.22", "Mo -4.26 -2.00 -2.22", "Mo 2.10 -4.57 -2.22", "Mo -1.55 -1.99 -2.27", "Mo -2.45 0.58 -2.27", "Mo 2.99 0.58 -2.27", "Mo 2.08 3.14 -2.27", "Mo 3.90 -1.99 -2.27", "Mo -0.64 -4.56 -2.27", "Mo -3.36 3.14 -2.27", "Mo -0.61 -0.74 -4.49", "Mo -1.52 1.83 -4.49", "Mo 0.29 -3.30 -4.49", "Mo 2.10 -0.72 -4.49", "Mo 1.19 1.85 -4.49"]}, "run_times": ["r²SCAN relaxation in VASP (143 atoms): 10,318 s on 32 vCPUs (AMD EPYC).", "single points of a free atom or molecule in VASP, in several spin states (r²SCAN) (1 atoms): 32 s on 16 vCPUs (AMD EPYC).", "a leg of a r²SCAN trajectory in VASP, 4 runs (144 atoms): 9,201 to 13,058 s each on 32 vCPUs (AMD EPYC, Intel Xeon).", "r²SCAN relaxation in VASP, after an impact (143 atoms): 2,948 s on 32 vCPUs (AMD EPYC).", "single points in VASP (r²SCAN, r²SCAN+rVV10, PBEsol, RPBE), 3 runs (143 to 144 atoms): 1,581 to 3,044 s each on 32 vCPUs (AMD EPYC, Intel Xeon).", "single points of a free atom or molecule in VASP, in several spin states (r²SCAN, r²SCAN+rVV10, PBEsol, RPBE) (1 atoms): 54 s on 16 vCPUs (AMD EPYC).", "single point in VASP (r²SCAN), 2 runs (143 atoms): 3,245 to 4,682 s each on 32 vCPUs (AMD EPYC).", "r²SCAN single point in VASP, with Bader's charges by critic2 (143 atoms): 1,373 s on 32 vCPUs (Intel Xeon)."]}